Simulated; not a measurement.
{"reaction": "Zn(CH3)2 + O → Zn(CH2)(CH3) + OH", "what": "Abstraction in the gas: O takes H from C.", "about": "One reaction of two uncharged molecules in the gas. The first is a precursor for atomic layer or chemical vapour deposition, a fragment of one or the product of its earlier exchanges, and the other a co-reactant, etchant, by-product or radical that it may meet. Such reactions run where doses overlap, and are only analogues of those on a surface. The reaction was listed by rule, so the same pair may react faster in another way, and its molecules may never have been made. Each is taken as a monomer, though some, such as BH3 and many of Al's, dimerise. Formulas show which atoms are joined, and no multiple bonds.", "method": {"program": "PySCF 2.15.1, in Gaussian basis sets with density fitting. Elements beyond Kr have scalar-relativistic core potentials, and lighter ones no relativity.", "search": "The learned potential OrbMol-v2 searched each molecule's shapes, conformers and spins. It sought the path from random guesses with the bonds half made, and by drawing the free molecules together, and followed each saddle down on both sides. Isomers of one complex are taken to interconvert freely.", "structures": "The lowest few forms of each molecule and the lowest path's saddles were relaxed in ωB97X-D3(BJ), in def2-TZVP with def2-SVP on C and H. So were that path's intermediates, and the reactants' complex and the deepest one where the potential binds them by over 34 kJ/mol, in one whole spin. That functional also gave the harmonic vibrations (by finite differences), the dipoles, the Mayer bond orders and the Hirshfeld charges, whose free atoms are spherical, spin-restricted Hartree–Fock ones.", "energies": "Single points on those structures in def2-TZVPD, with no counterpoise correction. ωB97M-V is the main method, and each molecule has the spin that is lowest in it. Open shells are unrestricted, and so is a singlet saddle, pair's complex or molecule with a partly filled d shell, where ωB97X-D3(BJ) finds that lower. Those states were tested for stability only in that functional, from which the others start. The d⁰ molecules of Cr, Ru and Os were tested too, unless a doubt says otherwise, but are taken as open shells only where all four functionals prefer that by 8 kJ/mol or more, since exact exchange favours it. Other singlet molecules are restricted and untested. r²SCAN has no exact exchange, and usually puts barriers too low. Spin–orbit coupling is left out, but for the levels of free O, OH and halogen atoms, which are from separate first-order PBE0 runs in our DFT code.", "CCSD(T)": "On restricted Hartree–Fock orbitals with a frozen core, in def2-TZVPP, plus MP2's change on going to def2-QZVPP. It isn't extrapolated to a complete basis. Transition metals' outer s and p shells, and the d shells of Ga to Br and In to I, are correlated in these valence bases with no counterpoise correction, which overbinds their saddles and complexes (by up to 26 kJ/mol, or 39%, in a few tests in MP2).", "thermal_terms": "Ideal gases at 1 bar, of rigid rotors with unscaled harmonic vibrations, each in one conformer. The entropy of modes under about 100 cm⁻¹ is damped by Grimme's formula. All the methods share these terms.", "rates": "Transition-state theory from the free reactants over each saddle, with Eckart's tunnelling. That is in series with their meeting, as hard spheres 5 Å across, and with the products' parting, by detailed balance with such a meeting (or for a single product, with its falling apart at kT/h). They're forward rates, in the limit of high pressure, with any complex in a steady state. An error of 10 kJ/mol changes one eightfold at 300 °C. The shared entropies' error can be tenfold too, and isn't in the spread."}, "known_errors": ["Against measurements on small molecules, ωB97M-V missed three of our five marks. Its reaction enthalpies are off by 7 kJ/mol on average (8%) in 27 cases with no transition metal, which passed, and by 20 (24%) in 14 with one, which missed. Its 16 rates of abstraction are off threefold on average, which passed. Its 12 other rates are off twentyfold, and their changes between like cases by 106%, which missed. The worst are its only two of transition metals: Ti(NMe2)4 with NH3 is ten million times too slow, for no known reason, and Fe(CO)4 with H2, which changes spin, 20,000 times too fast. Its 20 activation energies are off by 7 kJ/mol (42%), which missed. In that order CCSD(T), which lacks that Ti case, is off by 6%, 16%, elevenfold, eightfold and 21%. Four more cases have no calculated rate. Nearly all the rates are of silanes and germanes, and none is of Mo, W, Ru, Rh or Ir, nor of an exchange between centres, a silylation, an addition to an oxo or a transfer of O.", "In 47 random cases with a rate, most of them small, a separate search from other random starts gave one over ten times higher in 1 (2%), by 300,000 times, and over ten times lower in 2.", "DFT refines only the potential's lowest saddle for a stage, unless that fails. "], "molecules": {"Zn(CH3)2": {"spin": "singlet", "reacting_bonds": ["C–H 1.10 Å, order 0.96"], "charges_e": ["Zn +0.48", "C -0.32"], "dipole_D": 0.0, "symmetry_number": 6}, "O": {"spin": "triplet", "dipole_D": 0.0, "symmetry_number": 1}, "Zn(CH2)(CH3)": {"spin": "doublet", "charges_e": ["Zn +0.46"], "dipole_D": 0.07, "symmetry_number": 2}, "OH": {"spin": "doublet", "reacting_bonds": ["O–H 0.98 Å, order 0.99"], "charges_e": ["O -0.17"], "dipole_D": 1.75, "symmetry_number": 1}}, "reaction_enthalpy_at_298_K_kJ_mol": {"ωB97M-V": -10.5, "PW6B95-D3(BJ)": -7.3, "PBE0-D3(BJ)": -15.1, "r²SCAN-D4": -33.8, "CCSD(T)": -5.7, "range": "28.1 kJ/mol, 194% of their mean size", "signs": "agree"}, "of_which_zero_point_kJ_mol": -12.4, "reaction_entropy_at_298_K_J_mol_K": 30.2, "ωB97M-V_reaction_free_energy_at_1_bar_kJ_mol": {"100 °C": -21.8, "200 °C": -25.1, "300 °C": -28.5, "400 °C": -31.9}, "paths": [{"whole_spin": "triplet", "tries": 264, "path": "The lowest found. A lower one may exist.", "stages": [{"saddle_between": "the reactants' complex and the products' complex, by descents in DFT", "imaginary_mode_cm-1": "1530i", "enthalpy_over_the_free_reactants_at_298_K_kJ_mol": {"ωB97M-V": -49.6, "PW6B95-D3(BJ)": -56.6, "PBE0-D3(BJ)": -65.3, "r²SCAN-D4": -101.8, "CCSD(T)": -47.4, "range": "54.4 kJ/mol, 85% of their mean size", "signs": "agree"}, "of_which_zero_point_kJ_mol": -16.8, "entropy_at_298_K_J_mol_K": -96.2, "parting": ["C–H 1.30 Å, order 0.52"], "forming": ["O–H 1.18 Å, order 0.49"], "other_bonds_between_the_two": ["Zn–O 1.82 Å, order 0.88", "C–O 2.40 Å, order 0.14"], "charge_on_the_first_reactants_atoms_e": 0.38, "spin_on_them": 1.43, "structure_Å": "Zn 0.00 0.00 0.00; C 1.85 -0.12 0.52; H 2.52 -0.01 -0.35; H 2.11 0.68 1.24; H 2.07 -1.08 1.00; C -2.22 -0.22 1.73; H -2.25 -0.02 0.44; H -2.35 0.66 2.37; H -2.41 -1.24 2.07; O -1.71 0.13 -0.60"}]}], "rates": {"°C": [100, 200, 300, 400], "log10_rate_constant_cm3_per_molecule_and_s": {"ωB97M-V": [-9.2, -9.2, -9.1, -9.1], "PW6B95-D3(BJ)": [-9.2, -9.2, -9.1, -9.1], "PBE0-D3(BJ)": [-9.2, -9.2, -9.1, -9.1], "r²SCAN-D4": [-9.2, -9.2, -9.1, -9.1], "CCSD(T)": [-9.2, -9.2, -9.1, -9.1], "range": [0.0, 0.0, 0.0, 0.0]}, "ωB97M-V_log10_chance_per_collision": [0.0, 0.0, 0.0, 0.0], "ωB97M-V_limited_at_300_°C_by": "the reactants' meeting, so this is only a ceiling, and the need to line up can make the real rate far lower", "ωB97M-V_tunnelling_factor_at_the_highest_saddle": [1.0, 1.0, 1.0, 1.0]}, "doubts": ["Some of these results are doubtful; see the notes after them."], "notes_on_the_results": {"doubts": ["A complex has an imaginary mode, of 769i cm⁻¹, which is counted as real. A lower structure may lie near.", "Its highest saddle lies below the free reactants in electronic energy, where transition-state theory overstates the rate. No barrier was sought on the way into the complex before it.", "At 100 °C and 1 bar a complex's free energy in ωB97M-V is 85 kJ/mol under both the free reactants' and the products'. So once collisions have cooled it the pair can be held there, and the products may come far more slowly than this rate, which counts only free reactants."]}, "run_times": ["search over shapes, conformers and spins, with the learned potential OrbMol-v2, 3 runs (2 to 9 atoms): 9 to 22 s each on 4 vCPUs (AMD EPYC, Intel Xeon).", "ωB97X-D3(BJ) relaxations and vibrations, and single points in four functionals, in PySCF, 4 runs (1 to 9 atoms): 5 to 205 s each on 4 vCPUs (AMD EPYC).", "search for a reaction's path, with the learned potential OrbMol-v2, 2 runs (10 atoms): 179 to 287 s each on 16 vCPUs (AMD EPYC).", "ωB97X-D3(BJ) saddle search and vibrations, and single points in four functionals, in PySCF (10 atoms): 855 s on 4 vCPUs (AMD EPYC).", "ωB97X-D3(BJ) relaxation of a complex, its vibrations, and single points in four functionals, in PySCF, 2 runs (10 atoms): 361 to 835 s each on 4 vCPUs (AMD EPYC).", "CCSD(T) in a triple-zeta basis, and MP2 in that and a quadruple-zeta one, in PySCF (10 atoms): 2,794 s on 16 vCPUs (AMD EPYC).", "CCSD(T) in a triple-zeta basis, and MP2 in that and a quadruple-zeta one, in PySCF, 2 runs (8 to 9 atoms): 268 to 560 s each on 8 vCPUs (AMD EPYC, Intel Xeon).", "CCSD(T) in a triple-zeta basis, and MP2 in that and a quadruple-zeta one, in PySCF, 2 runs (1 to 2 atoms): 5 s each on 4 vCPUs (AMD EPYC)."]}